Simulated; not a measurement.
{"formula": "Ba4YPt3O12", "space_group": "C2/m", "property": "plasma frequency and Fermi velocity", "method": {"name": "r²SCAN", "program": "The DFT code and BoltzTraP2 26.3.1", "known_error": "In our tests on 28 metals, its plasma frequencies missed the measured ones by 13% in the median and were mostly too high, most of all in the magnets Fe and FeSn, at 1.7 and 2.6 times the measured."}, "notes": ["BoltzTraP2 interpolated the bands from 1398 irreducible k-points. The sums over the Fermi surface are at 300 K, without spin–orbit coupling. The plasma frequency is Drude's, unscreened. All electrons are taken to have one mean free path λ, which isn't calculated. Correlations that make electrons heavier are left out.", "These are the figures of the magnetic order that is given, and can change much with that order.", "The remaining notes are on the crystal's structure and ground state.", "Without a U, r²SCAN can turn an insulating oxide or halide with moments into a metal.", "r²SCAN can give a metal moments that are too large, or that the real one lacks, and can choose the wrong order."], "caution": "The crystal's structure or ground state is in some doubt; see the notes after the results.", "structure": {"cell": {"a": 10.168, "b": 5.848, "c": 11.058, "beta": 113.29}, "sites": [["Ba", "4i", 0.1308, 0, 0.3726], ["Ba", "4i", 0.2759, 0, 0.8643], ["Y", "2a", 0, 0, 0], ["Pt", "2d", 0, 0.5, 0.5], ["Pt", "4i", 0.4314, 0, 0.2336], ["O", "4i", 0.2361, 0, 0.0958], ["O", "4i", 0.3768, 0, 0.6061], ["O", "8j", 0.0101, 0.2581, 0.8594], ["O", "8j", 0.1128, 0.2773, 0.6452]], "relaxed_in": "r²SCAN", "starting_structure": "a guess, made by putting other elements into another crystal's structure, and relaxing or resizing it with learned potentials"}, "values": {"plasma_frequency_eV": 0.79, "rms_fermi_velocity_1e5_m_per_s": 1.01, "resistivity_times_mean_free_path_1e-16_ohm_m2": 88.2, "lowest_plasma_frequency_eV": 0.56, "highest_plasma_frequency_eV": 1.11, "resistivity_times_mean_free_path_along_best_axis_1e-16_ohm_m2": 49.1, "resistivity_times_mean_free_path_along_worst_axis_1e-16_ohm_m2": 161, "spin_polarisation_of_current_percent": -85}, "ground_state": {"method": "r²SCAN", "program": "dft", "energy_above_hull_meV_per_atom": 7, "magnetic_order": "ferromagnetic", "kind_of_order_is_decided_in_this_method": false}, "notes_on_the_results": {"notes": ["The plasma frequency is 1.11 eV at 6° from the normal to the ab plane, 0.58 at 6° from a and 0.56 along b, with a root mean square of 0.79.", "The resistivity times λ is 49.1 × 10⁻¹⁶ Ω m² at 5° from the normal to the ab plane, 134 at 5° from a and 161 along b, with a harmonic mean of 88.2.", "The mean plasma frequency is 0.22 eV for the majority spin and 0.76 eV for the minority spin, which add in squares. In these sums the two spins have 0.06 and 0.30 states per eV and atom, with root-mean-square velocities of 0.67 and 1.06 × 10⁵ m/s. With one relaxation time, the current's spin polarisation is 85%, in favour of the minority spin.", "The remaining notes are on the crystal's structure and ground state.", "The magnetic order is undecided, since a rougher run with opposed spins, which are slight within the atomic spheres, ended near or below parallel spins and wasn't followed up.", "The ground state's Fermi level lies about 0.2 eV below a gap of about 2.3 eV, with 1 hole between them for every 20 atoms. A functional without exact exchange, or a high symmetry, can spread out a carrier that the real crystal traps."]}, "run_times": {"this_property": ["r²SCAN single point with band energies, 9 runs (20 atoms, 324 k-points, spin-polarised): from 43 s (bands at 69 k-points) to 1.7 min (bands at 518 k-points) on 16 vCPUs (AMD EPYC), summing to 12 min.", "BoltzTraP2, band interpolation and Boltzmann transport, 4 runs (20 atoms, 11 bands): from 4 s (69 irreducible k-points) to 12 s (1,398 irreducible k-points) on 4 vCPUs (AMD EPYC), summing to 25 s.", "Together these used 3.3 vCPU-hours."]}}